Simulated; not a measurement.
{"reaction": "Pt(acac)2 + Al(CH3)2Cl → Pt(acac)Cl + Al(acac)(CH3)2", "what": "Exchange of ligands in the gas: acac on Pt changes places with Cl on the Al of Al(CH3)2Cl.", "abbreviations": {"acac": "acetylacetonate, C5H7O2"}, "about": "One reaction of two uncharged molecules in the gas. The first is a precursor for atomic layer or chemical vapour deposition, a fragment of one or the product of its earlier exchanges, and the other a co-reactant, etchant, by-product or radical that it may meet. Such reactions run where doses overlap, and are only analogues of those on a surface. The reaction was listed by rule, so the same pair may react faster in another way, and its molecules may never have been made. Each is taken as a monomer, though some, such as BH3 and many of Al's, dimerise. Formulas show which atoms are joined, and no multiple bonds.", "method": {"program": "PySCF 2.15.1, in Gaussian basis sets with density fitting. Elements beyond Kr have scalar-relativistic core potentials, and lighter ones no relativity.", "search": "The learned potential OrbMol-v2 searched each molecule's shapes, conformers and spins. It sought the path from random guesses with the bonds half made, and by drawing the free molecules together, and followed each saddle down on both sides. Isomers of one complex are taken to interconvert freely.", "structures": "The lowest few forms of each molecule and the lowest path's saddles were relaxed in ωB97X-D3(BJ), in def2-TZVP with def2-SVP on C and H. So were that path's intermediates, and the reactants' complex and the deepest one where the potential binds them by over 34 kJ/mol, in one whole spin. That functional also gave the harmonic vibrations (by finite differences), the dipoles, the Mayer bond orders and the Hirshfeld charges, whose free atoms are spherical, spin-restricted Hartree–Fock ones.", "energies": "Single points on those structures in def2-TZVPD, with no counterpoise correction. ωB97M-V is the main method, and each molecule has the spin that is lowest in it. Open shells are unrestricted, and so is a singlet saddle, pair's complex or molecule with a partly filled d shell, where ωB97X-D3(BJ) finds that lower. Those states were tested for stability only in that functional, from which the others start. The d⁰ molecules of Cr, Ru and Os were tested too, unless a doubt says otherwise, but are taken as open shells only where all four functionals prefer that by 8 kJ/mol or more, since exact exchange favours it. Other singlet molecules are restricted and untested. r²SCAN has no exact exchange, and usually puts barriers too low. Spin–orbit coupling is left out, but for the levels of free O, OH and halogen atoms, which are from separate first-order PBE0 runs in our DFT code.", "thermal_terms": "Ideal gases at 1 bar, of rigid rotors with unscaled harmonic vibrations, each in one conformer. The entropy of modes under about 100 cm⁻¹ is damped by Grimme's formula. All the methods share these terms.", "rates": "Transition-state theory from the free reactants over each saddle, with Eckart's tunnelling. That is in series with their meeting, as hard spheres 5 Å across, and with the products' parting, by detailed balance with such a meeting (or for a single product, with its falling apart at kT/h). They're forward rates, in the limit of high pressure, with any complex in a steady state. An error of 10 kJ/mol changes one eightfold at 300 °C. The shared entropies' error can be tenfold too, and isn't in the spread."}, "known_errors": ["Against measurements on small molecules, ωB97M-V missed three of our five marks. Its reaction enthalpies are off by 7 kJ/mol on average (8%) in 27 cases with no transition metal, which passed, and by 20 (24%) in 14 with one, which missed. Its 16 rates of abstraction are off threefold on average, which passed. Its 12 other rates are off twentyfold, and their changes between like cases by 106%, which missed. The worst are its only two of transition metals: Ti(NMe2)4 with NH3 is ten million times too slow, for no known reason, and Fe(CO)4 with H2, which changes spin, 20,000 times too fast. Its 20 activation energies are off by 7 kJ/mol (42%), which missed. In that order CCSD(T), which lacks that Ti case, is off by 6%, 16%, elevenfold, eightfold and 21%. Four more cases have no calculated rate. Nearly all the rates are of silanes and germanes, and none is of Mo, W, Ru, Rh or Ir, nor of an exchange between centres, a silylation, an addition to an oxo or a transfer of O.", "In 47 random cases with a rate, most of them small, a separate search from other random starts gave one over ten times higher in 1 (2%), by 300,000 times, and over ten times lower in 2.", "DFT refines only the potential's lowest saddle for a stage, unless that fails. "], "molecules": {"Pt(acac)2": {"spin": "singlet", "reacting_bonds": ["Pt–O 1.99 Å, order 0.60; summed over that group's 2 donor atoms, 1.21"], "charges_e": ["Pt +0.34"], "dipole_D": 0.0, "symmetry_number": 4}, "Al(CH3)2Cl": {"spin": "singlet", "reacting_bonds": ["Al–Cl 2.11 Å, order 1.14"], "charges_e": ["Al +0.58"], "dipole_D": 2.18, "symmetry_number": 2}, "Pt(acac)Cl": {"spin": "singlet", "reacting_bonds": ["Pt–Cl 2.22 Å, order 0.96"], "charges_e": ["Pt +0.23"], "dipole_D": 5.16, "symmetry_number": 1}, "Al(acac)(CH3)2": {"spin": "singlet", "reacting_bonds": ["Al–O 1.85 Å, order 0.67; summed over that group's 2 donor atoms, 1.34"], "charges_e": ["Al +0.50"], "dipole_D": 4.59, "symmetry_number": 2}}, "reaction_enthalpy_at_298_K_kJ_mol": {"ωB97M-V": 12.7, "PW6B95-D3(BJ)": 15.3, "PBE0-D3(BJ)": 22.1, "r²SCAN-D4": 36.5, "range": "23.8 kJ/mol, 110% of their mean size", "signs": "agree"}, "of_which_zero_point_kJ_mol": -6.3, "reaction_entropy_at_298_K_J_mol_K": 40.6, "ωB97M-V_reaction_free_energy_at_1_bar_kJ_mol": {"100 °C": -2.6, "200 °C": -7.0, "300 °C": -11.6, "400 °C": -16.2}, "paths": [{"whole_spin": "singlet", "tries": 312, "path": "The lowest found. A lower one may exist.", "stages": [{"saddle_between": "the reactants' complex and an intermediate with both the old and the new bonds, by descents in DFT", "imaginary_mode_cm-1": "153i", "enthalpy_over_the_free_reactants_at_298_K_kJ_mol": {"ωB97M-V": -18.9, "PW6B95-D3(BJ)": -13.9, "PBE0-D3(BJ)": -9.7, "r²SCAN-D4": -11.5, "range": "9.2 kJ/mol, 68% of their mean size", "signs": "agree"}, "of_which_zero_point_kJ_mol": 2.5, "entropy_at_298_K_J_mol_K": -188.3, "parting": ["Pt–O 2.01 Å, order 0.53; summed over that group's 2 donor atoms, 0.64", "Al–Cl 2.21 Å, order 0.80"], "forming": ["Pt–Cl 2.73 Å, order 0.31", "Al–O 1.87 Å, order 0.57"], "charge_on_the_first_reactants_atoms_e": 0.28, "structure_Å": "Pt 0.00 0.00 0.00; C 1.97 0.60 3.77; H 3.04 0.80 3.93; H 1.38 1.52 3.90; H 1.64 -0.14 4.52; C 1.72 0.02 2.40; O 0.63 0.37 1.87; C 2.71 -0.85 1.86; H 3.65 -0.88 2.41; C 2.59 -1.75 0.82; C 3.73 -2.67 0.47; H 3.96 -2.56 -0.60; H 4.63 -2.47 1.07; H 3.41 -3.71 0.63; O 1.52 -1.89 0.09; C -0.63 4.05 -1.13; H -1.30 4.33 -0.31; H -0.98 4.52 -2.06; H 0.37 4.43 -0.89; C -0.58 2.55 -1.24; O -0.15 1.98 -0.17; C -0.97 1.91 -2.42; H -1.30 2.55 -3.24; C -0.97 0.53 -2.66; C -1.41 -0.01 -4.00; H -2.26 -0.69 -3.84; H -0.59 -0.61 -4.43; H -1.69 0.79 -4.70; O -0.61 -0.37 -1.83; Al 0.42 -3.38 -0.14; C 0.97 -4.77 1.13; H 0.11 -5.42 1.35; H 1.30 -4.35 2.10; H 1.77 -5.42 0.76; C 0.27 -3.75 -2.05; H -0.49 -4.53 -2.26; H 1.22 -4.12 -2.48; H -0.02 -2.85 -2.61; Cl -1.34 -2.29 0.65"}, {"saddle_between": "an intermediate with both the old and the new bonds and the products' complex, by descents on the potential, whose saddle is like this one", "imaginary_mode_cm-1": "42i", "enthalpy_over_the_free_reactants_at_298_K_kJ_mol": {"ωB97M-V": -88.4, "PBE0-D3(BJ)": -82.5, "r²SCAN-D4": -80.9, "range": "7.5 kJ/mol, 9% of their mean size", "signs": "agree"}, "of_which_zero_point_kJ_mol": 3.7, "entropy_at_298_K_J_mol_K": -193.0, "parting": ["Pt–O 2.02 Å, order 0.47", "Al–Cl 2.40 Å, order 0.55"], "forming": ["Pt–Cl 2.29 Å, order 0.64", "Al–O 1.85 Å, order 0.66; summed over that group's 2 donor atoms, 0.77"], "charge_on_the_first_reactants_atoms_e": 0.19, "structure_Å": "Pt 0.00 0.00 0.00; C 0.72 4.17 -0.37; H 1.39 4.87 0.15; H 0.95 4.17 -1.45; H -0.32 4.50 -0.25; C 0.85 2.76 0.15; O 0.07 1.93 -0.42; C 1.77 2.47 1.16; H 2.38 3.30 1.54; C 1.99 1.21 1.74; C 3.03 1.05 2.83; H 3.52 2.00 3.07; H 3.78 0.32 2.50; H 2.54 0.65 3.73; O 1.39 0.13 1.44; C -1.35 -6.13 -0.24; H -1.51 -6.57 0.75; H -0.54 -6.66 -0.75; H -2.26 -6.26 -0.85; C -1.01 -4.67 -0.18; O -0.83 -4.11 -1.30; C -0.92 -4.02 1.07; H -1.17 -4.59 1.96; C -0.57 -2.67 1.21; C -0.63 -2.00 2.55; H 0.35 -1.56 2.79; H -1.35 -1.16 2.48; H -0.95 -2.69 3.34; O -0.18 -2.00 0.19; Al -0.52 -2.51 -2.18; C -1.67 -2.81 -3.75; H -2.73 -2.91 -3.47; H -1.60 -1.98 -4.47; H -1.38 -3.73 -4.28; C 1.39 -2.16 -2.41; H 1.56 -1.18 -2.89; H 1.96 -2.17 -1.47; H 1.85 -2.92 -3.08; Cl -1.53 -0.39 -1.66"}], "lowest_complexes_found": [{"what": "the products' complex", "enthalpy_over_the_free_reactants_at_298_K_kJ_mol": {"ωB97M-V": -146.4, "PBE0-D3(BJ)": -139.0, "r²SCAN-D4": -137.1, "range": "9.3 kJ/mol, 7% of their mean size", "signs": "agree"}, "entropy_at_298_K_J_mol_K": -175.9, "parting": ["Pt–O 3.52 Å, order 0.03", "Al–Cl 3.56 Å, order 0.06"], "forming": ["Pt–Cl 2.27 Å, order 0.86", "Al–O 1.87 Å, order 0.64; summed over that group's 2 donor atoms, 1.25"], "charge_on_the_first_reactants_atoms_e": 0.23}, {"what": "an intermediate with both the old and the new bonds", "enthalpy_over_the_free_reactants_at_298_K_kJ_mol": {"ωB97M-V": -86.8, "PBE0-D3(BJ)": -82.0, "r²SCAN-D4": -80.5, "range": "6.3 kJ/mol, 8% of their mean size", "signs": "agree"}, "entropy_at_298_K_J_mol_K": -174.7, "parting": ["Pt–O 2.01 Å, order 0.49", "Al–Cl 2.36 Å, order 0.59"], "forming": ["Pt–Cl 2.30 Å, order 0.62", "Al–O 1.83 Å, order 0.69; summed over that group's 2 donor atoms, 0.74"], "charge_on_the_first_reactants_atoms_e": 0.16}, {"what": "the reactants' complex", "enthalpy_over_the_free_reactants_at_298_K_kJ_mol": {"ωB97M-V": -86.8, "PW6B95-D3(BJ)": -82.8, "PBE0-D3(BJ)": -78.3, "r²SCAN-D4": -77.8, "range": "9.0 kJ/mol, 11% of their mean size", "signs": "agree"}, "entropy_at_298_K_J_mol_K": -182.8, "parting": ["Pt–O 2.00 Å, order 0.56; summed over that group's 2 donor atoms, 1.00", "Al–Cl 2.18 Å, order 0.97"], "forming": ["Pt–Cl 4.71 Å, order 0.00", "Al–O 1.98 Å, order 0.43"], "charge_on_the_first_reactants_atoms_e": 0.38}]}], "rates": {"°C": [100, 200, 300, 400], "log10_rate_constant_cm3_per_molecule_and_s": {"ωB97M-V": [-13.6, -14.0, -14.3, -14.4], "PBE0-D3(BJ)": [-14.9, -15.1, -15.1, -15.1], "r²SCAN-D4": [-14.7, -14.9, -14.9, -15.0], "range": [1.3, 1.1, 0.8, 0.7]}, "ωB97M-V_log10_chance_per_collision": [-4.1, -4.5, -4.8, -4.9], "ωB97M-V_limited_at_300_°C_by": "a saddle", "ωB97M-V_tunnelling_factor_at_the_highest_saddle": [1.0, 1.0, 1.0, 1.0]}, "doubts": ["Some of these results are doubtful; see the notes after them."], "notes_on_the_results": {"doubts": ["The singlet saddle didn't converge in PW6B95-D3(BJ).", "A complex didn't converge in PW6B95-D3(BJ).", "Its highest saddle lies below the free reactants in electronic energy, where transition-state theory overstates the rate. No barrier was sought on the way into the complex before it.", "At 100 °C and 1 bar a complex's free energy in ωB97M-V is 78 kJ/mol under both the free reactants' and the products'. So once collisions have cooled it the pair can be held there, and the products may come far more slowly than this rate, which counts only free reactants."]}, "run_times": ["search over shapes, conformers and spins, with the learned potential OrbMol-v2 (29 atoms): 145 s on 16 vCPUs (AMD EPYC).", "ωB97X-D3(BJ) relaxations and vibrations, and single points in four functionals, in PySCF (29 atoms): 3,255 s on 16 vCPUs (AMD EPYC).", "search over shapes, conformers and spins, with the learned potential OrbMol-v2, 3 runs (10 to 23 atoms): 28 to 83 s each on 4 vCPUs (AMD EPYC, Intel Xeon).", "ωB97X-D3(BJ) relaxations and vibrations, and single points in four functionals, in PySCF (10 atoms): 141 s on 4 vCPUs (AMD EPYC).", "ωB97X-D3(BJ) relaxations and vibrations, and single points in four functionals, in PySCF, 2 runs (16 to 23 atoms): 1,598 to 6,272 s each on 8 vCPUs (AMD EPYC).", "search for a reaction's path, with the learned potential OrbMol-v2, 2 runs (39 atoms): 3,337 to 4,017 s each on 16 vCPUs (AMD EPYC).", "ωB97X-D3(BJ) saddle search and vibrations, and single points in four functionals, in PySCF, 2 runs (39 atoms): 20,848 to 27,590 s each on 32 vCPUs (AMD EPYC, Intel Xeon).", "ωB97X-D3(BJ) relaxation of a complex, its vibrations, and single points in four functionals, in PySCF, 3 runs (39 atoms): 12,680 to 28,638 s each on 32 vCPUs (AMD EPYC, Intel Xeon)."]}